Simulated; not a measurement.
{"series": "Adsorption of HF on NHx-ended silicon nitride", "what_changes": "its form and face", "about": "These values are gathered from the members' own records, and the series may have further members that aren't given here. A pair of members is compared in the methods that have both. The methods disagree on it if two put it in opposite orders, each by more than any stated margin, and it's otherwise too close to tell if one is within that margin. Signs are counted likewise. A percentage is null where the mean size is within the margin. Agreement between methods doesn't show that they're right.", "quantities": [{"quantity": "adsorption energy, in eV", "methods_and_checks": ["Plane-wave PAW DFT, with one adsorbate in a periodic slab's cell. A learned potential proposed the poses, r²SCAN+rVV10 relaxed the best, and the other functionals took its lowest structure, which they relaxed again on metals and left as it was elsewhere, so another form may be lower in them. Each value is for the lowest structure found in which the adsorbate stays whole, counted from the clean slab and the free adsorbate, and is negative for binding. A member that reacted in every start, or in effect in its lowest structure, is missing. Reactions weren't searched for and no barrier was calculated, so a member with no remark on a lower product may be only metastable too. Members can also differ in their cell, as each one's coverage shows, and unlike surfaces in their slab's thickness and in how fully they're ended."], "members": [{"member": "β-Si₃N₄(0001) with 6.0 NH₂ and 6.0 NH per nm²", "note": "0.7 per nm²; hydrogen-bonded; its class is unchecked against measurements", "r²SCAN+rVV10": -0.8, "rev-vdW-DF2": -0.73, "RPBE-D3": -0.76, "HSE06-D3": -0.72, "ωB97M-V": -0.67}, {"member": "β-Si₃N₄(10-10) with 4.5 NH₂ and 4.5 NH per nm²", "note": "0.8 per nm²; hydrogen-bonded; its class is unchecked against measurements", "r²SCAN+rVV10": -0.87, "rev-vdW-DF2": -0.83, "RPBE-D3": -0.76, "HSE06-D3": -0.79, "ωB97M-V": -0.73}, {"member": "amorphous Si₃N₄ with 4.3 NH₂ and 4.3 NH per nm²", "note": "0.9 per nm²; hydrogen-bonded; counted from a metastable form of the clean slab; its class is unchecked against measurements", "r²SCAN+rVV10": -1.0, "rev-vdW-DF2": -0.95, "RPBE-D3": -0.93, "HSE06-D3": -0.93, "ωB97M-V": -0.89}], "agreement": {"margin": 0.05, "all methods": {"on_each_member's_sign": {"agree": 3, "disagree": 0}, "on_each_pair's_order": {"agree": 2, "disagree": 0, "too_close_to_tell": 1}}, "rev-vdW-DF2 against r²SCAN+rVV10": {"on_each_member's_sign": {"agree": 3, "disagree": 0}, "on_each_pair's_order": {"agree": 3, "disagree": 0}, "mean_difference": 0.0533, "mean_absolute_difference_as_percent_of_the_mean_size": 6.0, "mean_absolute_difference_in_changes_between_members_as_percent_of_their_mean_size": 15.0}, "RPBE-D3 against r²SCAN+rVV10": {"on_each_member's_sign": {"agree": 3, "disagree": 0}, "on_each_pair's_order": {"agree": 2, "disagree": 0, "too_close_to_tell": 1}, "mean_difference": 0.0733, "mean_absolute_difference_as_percent_of_the_mean_size": 8.2, "mean_absolute_difference_in_changes_between_members_as_percent_of_their_mean_size": 35.0}, "HSE06-D3 against r²SCAN+rVV10": {"on_each_member's_sign": {"agree": 3, "disagree": 0}, "on_each_pair's_order": {"agree": 3, "disagree": 0}, "mean_difference": 0.0767, "mean_absolute_difference_as_percent_of_the_mean_size": 8.6, "mean_absolute_difference_in_changes_between_members_as_percent_of_their_mean_size": 5.0}, "ωB97M-V against r²SCAN+rVV10": {"on_each_member's_sign": {"agree": 3, "disagree": 0}, "on_each_pair's_order": {"agree": 3, "disagree": 0}, "mean_difference": 0.127, "mean_absolute_difference_as_percent_of_the_mean_size": 14.2, "mean_absolute_difference_in_changes_between_members_as_percent_of_their_mean_size": 15.0}}}]}